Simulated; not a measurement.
{"property": "nucleation of a metal on a surface: a small cluster, flat against heaped", "metal": "Mo", "atoms": 2, "substrate": "bare β-Si₃N₄(0001)", "series": ["Mo clusters on bare β-Si₃N₄(0001), by the number of atoms", "Clusters of 2 atoms on bare β-Si₃N₄(0001), by the metal", "Clusters of 2 Mo atoms, by the substrate"], "slab": "The slab was cut from the bulk crystal, with five atomic planes. Its lowest layers are held at the bulk's places, and their cut bonds are capped with H. Its top was annealed with the learned potential PET-MAD-S 1.6, and r²SCAN+rVV10 then chose among several forms. Its cell has 123 atoms. This is the cleaved face, whose threefold Si and twofold N atoms have states in the gap. The crystal's own narrow channels run straight through the slab, to its held back. So a structure in which the slab's atoms have moved far can count some of that gain as binding.", "method": "Plane-wave PAW DFT, with a dipole correction, a 2×2 k-mesh and 0.03 eV of Gaussian smearing, from which the energies are extrapolated to none. r²SCAN+rVV10 (cutoff 510 eV) chose the structures. PBEsol (510 eV) and rev-vdW-DF2 (510 eV) relaxed those again wherever they give a value, with no wider search. All are on r²SCAN+rVV10's lattice. HSE06+D3(BJ) (510 eV) gives single points on r²SCAN+rVV10's structures. In the DFT code each final energy had a search for lower electronic states with collinear spins, which doesn't try every magnetic order. There is no spin–orbit, zero-point or thermal term, and no vibrations were calculated. The free atom is in each method's lowest state, which needn't be the real atom's.", "search": "The learned potentials PET-MAD-S v1.6.0 and PET-OMat-S v1.0.0 (with D3) and a third one relaxed 350 random, grown and altered starts, and any that split or came within 4.3 Å of its periodic image was dropped. r²SCAN+rVV10 at 450 eV on a 1×1 k-mesh shifted off Γ began to relax 10 of their low structures, and went on with 5, of which 3 had the full settings. A potential also chose some of the relaxations' steps, but every structure here ends on DFT's own forces (at most 0.06 eV/Å, or 0.08 in the other relaxed methods).", "definitions": "A cluster is heaped if an atom sits on top of others, or stands over 1.2 Å above one and clearly further from the slab, so an upright one counts. Any other is called flat, and can be tilted, puckered or even three-dimensional. Either may be a saddle. One under which a bond of the slab has parted counts apart, as reacted. Reactions, alloying and defects weren't searched for. But for their difference, the energies are of the lower of flat and heaped, and a positive binding is a gain.", "known_errors": "This method missed our own marks against measurements. In r²SCAN+rVV10, dimers' binding on metals had a median error of 47% (0.09 eV; always guessing the measured median gives 34%), too strong in 6 of 14, with the right sign in 10 of 11 changes over 0.1 eV. Lone atoms' binding, nearly all on metals, had a median error of 26% (0.53 eV; always guessing the measured median gives 15%), too strong in 21 of 26, with the right sign in 48 of 62 changes over 0.1 eV. Whether the flat cluster of six is the lower gave the observed wetting in 50 of 59 pairs, and wrongly said 'wets' in 9 and 'does not wet' in 0, while guessing that metals alone are wetted gets 50. No nitride, silica or passivated face was among these. A search of twice the effort from another seed, on 25 random pairs of this sort, ended over 0.1 eV lower for 8 of 129 structures and as much higher for 1 (by at most 1.2 eV, or 11% of that one's binding against free atoms). It found 6 forms that the first hadn't, and missed 3. With a denser mesh (and a metal one layer thicker) or a wider sheet, the binding per atom of 12 clusters of four against free atoms moved by at most 0.09 eV (2%). Heaped less flat moved by at most 0.11 eV (10% of its mean size), but for one case whose new search missed the lowest heap, by 2.0 eV.", "doubts": ["Some of these results are doubtful; see the notes after them."], "note": "Its flat form's atoms differ in height by 1.4 Å, so that form isn't a level layer. Its heaped form reaches 1.2 Å deeper than the flat one, into the surface or a hollow of it, and so isn't a mound on top.", "energies_eV": {"heaped less flat, for the whole cluster (positive if flat is lower)": {"r²SCAN+rVV10": -0.25, "PBEsol": -0.62, "rev-vdW-DF2": -0.53, "HSE06+D3(BJ)": -0.34}, "binding per atom, against lone adatoms": {"r²SCAN+rVV10": 0.07, "PBEsol": 0.51, "rev-vdW-DF2": 0.45, "HSE06+D3(BJ)": -0.06}, "binding of the last atom, against a lone adatom": {"r²SCAN+rVV10": 0.14, "PBEsol": 1.02, "rev-vdW-DF2": 0.9, "HSE06+D3(BJ)": -0.11}, "energy per atom over the bulk metal": {"r²SCAN+rVV10": 0.81, "PBEsol": 0.6, "rev-vdW-DF2": 0.61}, "binding per atom, against free atoms": {"r²SCAN+rVV10": 5.18, "PBEsol": 6.52, "rev-vdW-DF2": 6.14, "HSE06+D3(BJ)": 5.2}}, "agreement_on_the_sign": {"heaped less flat, for the whole cluster (positive if flat is lower)": "all 4 methods agree", "binding per atom, against lone adatoms": "the methods disagree"}, "structures_in_r²SCAN+rVV10": {"surface_cell_ang": [[13.16, 0.0], [-6.58, 11.4]], "flat": {"shape": "a line", "raised_atoms": 0, "distances_between_neighbours_ang": [2.18], "each_atom's_nearest_in_the_slab_ang": ["N 2.05", "N 1.99, N 2.10"], "heights_over_the_clean_slab's_highest_atom_but_H_ang": [1.3, -0.06], "largest_move_of_a_slab_atom_but_H_ang": 0.51, "bader_charge_e": 1.62, "atoms'_Hirshfeld_moments_muB": [0.5, -0.1], "moment_of_the_cell_muB": 0.0, "highest_filled_and_lowest_empty_level_on_the_mesh_from_the_vacuum_eV": [-4.82, -3.82], "binding_within_the_cluster_lifted_off_and_frozen_eV": 2.38, "binding_of_that_frozen_cluster_to_the_slab_eV": 7.73, "distance_to_its_periodic_image_ang": 11.6, "atoms_from_its_middle_ang": ["Mo 0.83 -0.21 0.68", "Mo -0.83 0.21 -0.68"], "nearest_slab_atoms_ang": ["N -0.57 2.16 -1.02", "N 1.87 -0.94 -0.93", "N -2.35 -1.21 -0.95", "Si -3.17 0.28 -0.82", "Si 0.80 -2.26 -0.81", "N -2.70 1.11 -2.35", "Si 1.14 2.04 -0.79", "Si -1.62 2.48 -2.34", "N -0.19 -2.31 -2.27", "Si -1.95 -2.18 -2.28", "N 1.66 1.45 -2.36", "Si 2.35 -0.14 -2.35"]}, "heaped": {"shape": "a line", "raised_atoms": 1, "distances_between_neighbours_ang": [2.07], "each_atom's_nearest_in_the_slab_ang": ["N 2.32, N 2.32, N 2.32, N 2.35, N 2.35, N 2.35", "N 2.43, N 2.43, N 2.44, Si 2.63, Si 2.64, Si 2.64"], "heights_over_the_clean_slab's_highest_atom_but_H_ang": [-1.29, 0.78], "largest_move_of_a_slab_atom_but_H_ang": 0.56, "bader_charge_e": 2.25, "atoms'_Hirshfeld_moments_muB": [0.0, 0.0], "moment_of_the_cell_muB": 0.0, "highest_filled_and_lowest_empty_level_on_the_mesh_from_the_vacuum_eV": [-5.17, -3.27], "binding_within_the_cluster_lifted_off_and_frozen_eV": 2.55, "binding_of_that_frozen_cluster_to_the_slab_eV": 7.81, "distance_to_its_periodic_image_ang": 13.2, "atoms_from_its_middle_ang": ["Mo 0.00 0.00 -1.04", "Mo 0.00 0.00 1.04"], "nearest_slab_atoms_ang": ["N -0.20 2.13 -0.13", "N -1.74 -1.23 -0.13", "N 1.94 -0.89 -0.13", "N -2.09 0.99 -1.46", "N 1.90 1.31 -1.47", "N 0.19 -2.30 -1.47", "Si 1.03 -2.29 0.22", "Si 1.47 2.03 0.22", "Si -2.50 0.25 0.22", "Si -1.19 2.51 -1.44", "Si 2.76 -0.22 -1.44", "Si -1.57 -2.28 -1.44", "N -0.22 2.41 -2.92", "N -1.98 -1.39 -2.92", "N 2.20 -1.02 -2.92", "Si -2.67 0.20 -2.90", "Si 1.50 2.22 -2.90", "Si 1.17 -2.41 -2.90"]}}, "states_in_HSE06+D3(BJ)": {"flat": {"moment_of_the_cell_muB": 0.0, "highest_filled_and_lowest_empty_level_on_the_mesh_from_the_vacuum_eV": [-5.13, -3.56]}, "heaped": {"moment_of_the_cell_muB": 0.0, "highest_filled_and_lowest_empty_level_on_the_mesh_from_the_vacuum_eV": [-5.42, -2.98]}, "clean slab": {"band_edges_from_the_vacuum_on_a_3x3_mesh_through_Gamma_eV": [-6.75, -3.02]}, "D3's_part_of_heaped_less_flat_which_can_jump_with_coordination_eV": -0.23}, "lone_adatom": {"binding_against_the_free_atom_eV": {"r²SCAN+rVV10": 5.11, "PBEsol": 6.02, "rev-vdW-DF2": 5.69, "HSE06+D3(BJ)": 5.25}, "in_r²SCAN+rVV10": {"each_atom's_nearest_in_the_slab_ang": ["N 1.96, N 2.23"], "heights_over_the_clean_slab's_highest_atom_but_H_ang": [0.39], "largest_move_of_a_slab_atom_but_H_ang": 0.45, "bader_charge_e": 1.24, "atoms'_Hirshfeld_moments_muB": [2.1], "moment_of_the_cell_muB": 2.0, "highest_filled_and_lowest_empty_level_on_the_mesh_from_the_vacuum_eV": [-5.47, -4.18]}}, "free_atom's_unpaired_electrons": {"r²SCAN+rVV10": 6.0, "PBEsol": 6.0, "rev-vdW-DF2": 6.0, "HSE06+D3(BJ)": 6.0}, "bulk_metal_cohesive_energy_eV": {"r²SCAN+rVV10": 5.99, "PBEsol": 7.12, "rev-vdW-DF2": 6.76}, "clean_slab_in_r²SCAN+rVV10": {"band_edges_from_the_vacuum_on_a_3x3_mesh_through_Gamma_eV": [-6.19, -3.34]}, "notes_on_the_results": {"doubts": ["An atom of the heaped cluster lies 1.3 Å below the slab's highest atom but H, and so in the surface or a hollow of it.", "The lone adatom is only metastable. A separate search found one that stretches or opens a bond of the surface, and is more strongly bound by 0.27 eV in PBEsol (4% of its binding), 0.21 eV in rev-vdW-DF2 (4% of its binding) and 0.10 eV in r²SCAN+rVV10 (2% of its binding).", "The program questioned the state or energy of the heaped cluster in HSE06+D3(BJ) (dispersion_reference_change)."]}, "run_times": ["relaxations with a learned potential, and not DFT, 6 runs (124 to 125 atoms): 1 to 10 s each on one shared H100.", "search for a cluster's structures on the learned potential PET-MAD-S v1.6.0, 2 runs (124 to 125 atoms): 500 to 1,272 s each on 8 vCPUs (AMD EPYC).", "search for a cluster's structures on the learned potential PET-OMat-S v1.0.0, 2 runs (124 to 125 atoms): 369 to 738 s each on 8 vCPUs (AMD EPYC).", "r²SCAN+rVV10 points of a first look at a cluster, in the DFT code, 7 runs (124 to 125 atoms): 155 to 491 s each on 8 vCPUs (AMD EPYC, Intel Xeon).", "r²SCAN+rVV10 points of a first look at a cluster (first steps chosen on PET-MAD-S v1.6.0, corrected to them), in the DFT code, 5 runs (124 to 125 atoms): 193 to 596 s each on 8 vCPUs (AMD EPYC, Intel Xeon).", "r²SCAN+rVV10 points of a first look at a cluster (first steps chosen on PET-OMat-S v1.0.0, corrected to them), in the DFT code, 6 runs (124 to 125 atoms): 137 to 547 s each on 8 vCPUs (AMD EPYC, Intel Xeon).", "r²SCAN+rVV10 points that relax a cluster, in the DFT code (125 atoms): 178 s on 8 vCPUs (AMD EPYC).", "r²SCAN+rVV10 points that relax a cluster (first steps chosen on PET-OMat-S v1.0.0, corrected to them), in the DFT code, 4 runs (124 to 125 atoms): 47 to 562 s each on 8 vCPUs (AMD EPYC).", "r²SCAN+rVV10 points that relax a cluster (first steps chosen on PET-MAD-S v1.6.0, corrected to them), in the DFT code, 3 runs (124 to 125 atoms): 131 to 555 s each on 8 vCPUs (AMD EPYC, Intel Xeon).", "r²SCAN+rVV10 points that relax a cluster, with the search for lower states, in the DFT code (125 atoms): 298 s on 16 vCPUs (AMD EPYC).", "r²SCAN+rVV10 points that relax a cluster, with the search for lower states (first steps chosen on PET-OMat-S v1.0.0, corrected to them), in the DFT code, 3 runs (124 to 125 atoms): 227 to 431 s each on 16 vCPUs (AMD EPYC, Intel Xeon).", "PBEsol points that relax a cluster, with the search for lower states, in the DFT code (125 atoms): 353 s on 16 vCPUs (Intel Xeon).", "rev-vdW-DF2 points that relax a cluster, with the search for lower states, in the DFT code (125 atoms): 306 s on 16 vCPUs (AMD EPYC).", "HSE06+D3(BJ) single point of a cluster on its slab, with the search for lower states, in the DFT code, 3 runs (124 to 125 atoms): 48 to 50 s each on one H200.", "r²SCAN+rVV10 single points of a cluster lifted off its slab, with the search for lower states, in the DFT code, 2 runs (2 atoms): 85 to 151 s each on 8 vCPUs (AMD EPYC, Intel Xeon).", "PBEsol points that relax a cluster, with the search for lower states (first steps chosen on PET-OMat-S v1.0.0, corrected to them), in the DFT code, 2 runs (124 to 125 atoms): 116 to 176 s each on 16 vCPUs (AMD EPYC, Intel Xeon).", "rev-vdW-DF2 points that relax a cluster, with the search for lower states (first steps chosen on PET-OMat-S v1.0.0, corrected to them), in the DFT code, 2 runs (124 to 125 atoms): 157 to 380 s each on 16 vCPUs (AMD EPYC, Intel Xeon).", "r²SCAN+rVV10 relaxation of a clean slab (123 atoms): 102 s on 16 vCPUs (AMD EPYC).", "test of whether clusters break a slab's bonds, on the learned potential PET-MAD-S v1.6.0 (127 atoms): 300 s on 4 vCPUs (AMD EPYC).", "test of whether clusters break a slab's bonds, on the learned potential PET-OMat-S v1.0.0 (127 atoms): 205 s on 4 vCPUs (AMD EPYC).", "drawing of a cluster's random starts, 14 runs (124 to 129 atoms): 2 to 3 s each on 4 vCPUs (AMD EPYC, Intel Xeon).", "PBEsol relaxation of a clean slab, 2 runs (123 atoms): 16 to 69 s each on 16 vCPUs (AMD EPYC).", "rev-vdW-DF2 relaxation of a clean slab, 2 runs (123 atoms): 26 to 96 s each on 16 vCPUs (AMD EPYC).", "r²SCAN+rVV10 single point of a clean slab, with the search for lower states, in the DFT code (123 atoms): 106 s on 16 vCPUs (AMD EPYC).", "r²SCAN+rVV10 states of a free atom in the DFT code (1 atoms): 32 s on 8 vCPUs (AMD EPYC).", "r²SCAN+rVV10 relaxation of a bulk metal in the DFT code (1 atoms): 11 s on 8 vCPUs (AMD EPYC).", "r²SCAN+rVV10 single point of a clean slab, for its band edges, in the DFT code (123 atoms): 8 s on one H200.", "PBEsol single point of a clean slab, with the search for lower states, in the DFT code (123 atoms): 71 s on 16 vCPUs (AMD EPYC).", "PBEsol states of a free atom in the DFT code (1 atoms): 13 s on 8 vCPUs (AMD EPYC).", "PBEsol relaxation of a bulk metal in the DFT code (1 atoms): 8 s on 8 vCPUs (AMD EPYC).", "rev-vdW-DF2 single point of a clean slab, with the search for lower states, in the DFT code (123 atoms): 98 s on 16 vCPUs (AMD EPYC).", "rev-vdW-DF2 states of a free atom in the DFT code (1 atoms): 24 s on 8 vCPUs (AMD EPYC).", "rev-vdW-DF2 relaxation of a bulk metal in the DFT code (1 atoms): 8 s on 8 vCPUs (AMD EPYC).", "HSE06+D3(BJ) single point of a clean slab, with the search for lower states, in the DFT code (123 atoms): 38 s on one H100.", "HSE06+D3(BJ) states of a free atom in the DFT code (1 atoms): 25 s on 8 vCPUs (AMD EPYC).", "HSE06+D3(BJ) single point of a clean slab, for its band edges, in the DFT code (123 atoms): 11 s on one H100."]}